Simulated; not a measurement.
{"material": "I4/mmm TiAl₃(112) on P-1 HfZrO₄(001) [baddeleyite (001)]", "family": "metals on semiconductors and insulators", "design": {"substrate": "HfZrO4", "film": "TiAl3", "fit": 1}, "method": "One abrupt interface between two stoichiometric slabs in vacuum, at 0 K, with the film strained to the substrate. Indices are on the axes of each space group's standard setting. Each crystal was relaxed beforehand in r²SCAN+rVV10 in VASP. The learned potential PET-MAD ranked its faces and endings, and with D3 chose the arrangement, and but for magnetic metals and some other magnets set the film's thinning and inner displacements and each slab's far face, which DFT holds as they are. r²SCAN+rVV10 in our DFT code (PAW, 480 eV, dipole correction) relaxed up to 6 Å on each side of the interface, and the same atoms of each slab alone, for up to three pairs of endings. The values are those of the pair with the highest work of separation less the cost of its two cuts, which is the potential's less what the bare slabs gain in DFT. Band edges are those of the unstrained bulk crystals in HSE06, plus any spin–orbit shift from r²SCAN in VASP, lined up by the atoms' potentials in each slab's middle, and followed to the interface along any field there.", "check_against_measurements": {"summary": "The barriers were compared with published measurements on 249 pairs, whatever face was measured and with a pair's two barriers related by its measured gap, and were 0.45 eV off for electrons and 0.53 for holes (root mean square), with the largest misses on wide gaps. Their differences between two substrates under one metal beat predicting none, though for electrons only narrowly without the gaps of over 5 eV, but those between two metals on one substrate didn't: they were 0.44 eV off against 0.38, though 70% of those measured at 0.2 eV or more had the right sign. The works were compared with those of 62 pairs, mostly from liquid drops on ceramics or glass and then raised by 28% (the median by which the solid metals' calculated surface energies exceed their liquids' measured surface tensions), and were 0.76 J/m² too high on average, most of all on nitrides, SiC and diamond, and their differences were worse than predicting none (1.04 against 0.54 J/m²). The dipole is unchecked. Where two metals' barriers were calculated to differ by 0.65 eV or more, the measured difference was typically a third of that, so a ranking of metals is the calculation's, and may not hold in real contacts. The 25 electron barriers that were calculated at 0.6 eV or less, with 1.5 eV or more for holes, were 0.5 eV too low on average. About a fifth of the library was added after this comparison: most of its magnets, ordered alloys and semimetals, every crystal of over 24 atoms, and those with Pr, Nd or a noble gas. Eleven electron barriers with those metals, seven of them Cr's, were then 0.77 eV off, or 0.43 without Cr on BN, which was 2.2 eV too low. Three more were stopped unfinished.", "properties": {"electron barrier": {"bar": "missed, with an error in a change of substrate of 0.63 eV, against a bar of 0.40 and 1.31 for predicting no change", "least_change_taken_as_resolved": "0.65 eV"}, "hole barrier": {"bar": "missed, with an error in a change of substrate of 0.80 eV, against a bar of 0.40 and 1.71 for predicting no change", "least_change_taken_as_resolved": "0.8 eV"}}, "failed": {"a barrier's change between two metals on one substrate": "an error of 0.44 eV, against a bar of 0.40 and 0.38 for predicting no change", "work of separation": "an error in a change of 1.04 J/m², against a bar of 0.45 and 0.54 for predicting no change"}}, "known_limit": "An outer plane is only partly filled on HfZrO₄(001) (which keeps O of a plane of O₂). Such a face's bare levels may be far from a real surface's, and so may the line-up where the crystals hardly bond. Against measurements of liquid metals on crystals with a gap, this method's works of separation did worse than predicting no change. They are those of ideal, clean faces, and can be many times the measured ones, above all on diamond, SiC and nitrides.", "warnings": ["HfZrO₄ is a small ordered cell, which stands for a crystal whose mixed atoms are usually disordered. Its gap and band edges may differ from a random one's by a few tenths of an eV.", "Nothing tests whether the two crystals would react, or whether this interface could be grown. Other faces, endings or oxygen contents can give very different values."], "substrate": {"formula": "HfZrO4", "space_group": "P-1", "lattice_lengths_A": [5.118, 5.194, 5.295], "face": "(001)", "cells_in_the_ending": 1, "outer_planes_before_relaxing": "O, ZrO at 0.8 Å, HfO at 1.6 Å, O₂ at 2.5 Å", "hse06_gap_eV": 5.37, "r2scan_rvv10_gap_without_spin_orbit_coupling_eV": 4.29, "spin_orbit_coupling_included": true, "bare_ionisation_energy_eV": 8.3, "bare_electron_affinity_eV": 2.93}, "film": {"formula": "TiAl3", "space_group": "I4/mmm", "lattice_lengths_A": [3.816, 3.816, 8.548], "face": "(112)", "cells_in_the_ending": 1, "outer_planes_before_relaxing": "TiAl₃, TiAl₃ at 2.3 Å", "note": "The lattice lengths are the unstrained crystal's, and the bare levels the strained film's.", "bare_work_function_eV": 4.25}, "fit": "1 cell of TiAl₃(112) on 1 of HfZrO₄(001), with [11-1] along [100], in 26.6 Å² and 72 atoms; the film is strained by +1.3% and −3.8% in the plane and +0.1% along its normal", "values": {"electron_barrier_eV": 1.11, "hole_barrier_eV": 4.26, "work_of_separation_J_per_m2": 1.89, "shortest_distance_across_A": 1.98, "interface_dipole_eV": 0.21}, "standard_errors": {"work_of_separation_J_per_m2": 0.02, "interface_dipole_eV": 0.04, "shortest_distance_across_A": 0.01}, "definitions": {"electron_barrier_eV": "The substrate's conduction edge less the Fermi level.", "hole_barrier_eV": "The Fermi level less the substrate's valence edge.", "work_of_separation_J_per_m2": "The energy to part the interface into two relaxed slabs, with the film still strained.", "shortest_distance_across_A": "The shortest distance between an atom of the substrate and one of the film.", "interface_dipole_eV": "How far joining raises the film's levels against the substrate's, from where a common vacuum level puts them.", "standard_errors": "Rough allowances for tied endings, a field in a slab, charge in r²SCAN's bands or a semimetal's gap on the k-mesh. They aren't statistical, and leave out the method's own error."}, "search": ["the learned potential PET-MAD, with D3's dispersion, relaxed 32 placings of 2 pairs of endings, and has a work of separation of 2.09 J/m² for this one", "HfZrO₄ ends, before relaxing and in one cell of its face, in O, ZrO at 0.8 Å, HfO at 1.6 Å, O₂ at 2.5 Å", "TiAl₃ ends, before relaxing and in one cell of its face, in TiAl₃, TiAl₃ at 2.3 Å", "HfZrO₄'s indices are on its ordered cell's axes, and its (001) is the (001) face of its parent baddeleyite"], "other_endings": ["in the same DFT with HfZrO₄ ending in O, HfO at 0.8 Å, ZrO at 1.5 Å, O₂ at 2.5 Å, which ranks 0.01 J/m² behind: electron barrier 1.12 eV, hole barrier 4.25 eV, dipole +0.14 eV and work of separation 1.94 J/m² (its joined cell's furthest atom, of O, moved 0.61 Å)", "another pair of endings ties with the first, in this ranking or in the potential's alone, so its values could have come first"], "bonding": "shortest distance across 1.98 Å (Al–O, the film's atom first); contacts within 1.17 times their covalent radii and 0.7 Å of both atoms' shortest: Al–O 7.5 per nm² at 1.98–2.02 Å, Ti–O 3.8 per nm² at 2.01 Å, Al–Zr 3.8 per nm² at 3.36 Å, Al–Hf 3.8 per nm² at 3.38 Å", "structure": {"cell_A": [[5.118, 0.0, 0.0], [0.012, 5.194, 0.0], [0.0, 0.0, 48.0]], "symbols": "O O Zr Hf O O O O Hf Zr O O O O Zr Hf O O O O Hf Zr O O O O Zr Hf O O O O Hf Zr O O O O Zr Hf O O O O Hf Zr O O Ti Al Al Al Ti Al Al Al Ti Al Al Al Ti Al Al Al Ti Al Al Al Ti Al Al Al", "substrate_atoms": 48, "positions_from_the_learned_potential_A": [[2.81, 3.72, 7.25], [5.11, 1.07, 7.59], [1.57, 5.01, 8.14], [3.94, 2.48, 8.42], [0.36, 3.68, 8.9], [2.36, 1.36, 9.31], [2.75, 4.0, 9.82], [4.69, 1.72, 10.35], [1.27, 2.86, 10.73], [3.51, 0.26, 11.11], [0.07, 4.31, 11.47], [1.92, 1.36, 12.07], [2.39, 3.86, 12.38], [4.22, 0.89, 13.06], [0.84, 5.0, 13.34], [3.05, 2.41, 13.77], [4.78, 3.48, 14.04], [1.48, 1.3, 14.75], [1.98, 3.94, 14.96], [3.81, 1.76, 15.67], [0.41, 2.83, 15.94], [2.62, 0.24, 16.37], [4.36, 4.34, 16.65], [1.04, 1.37, 17.36], [1.56, 3.86, 17.58], [3.35, 0.88, 18.29], [5.09, 4.99, 18.56], [2.19, 2.4, 18.99], [3.91, 3.47, 19.27], [0.62, 1.28, 19.97], [1.12, 3.93, 20.19], [2.94, 1.75, 20.89], [4.67, 2.82, 21.17], [1.76, 0.23, 21.6], [3.5, 4.33, 21.87], [0.19, 1.35, 22.6], [0.69, 3.86, 22.87], [2.52, 0.9, 23.49], [4.21, 4.97, 23.8], [1.31, 2.37, 24.2], [3.03, 3.49, 24.58], [4.91, 1.24, 25.19], [0.28, 3.83, 25.58], [2.2, 1.61, 26.04], [3.8, 2.71, 26.43], [1.07, 0.15, 26.77], [2.75, 4.26, 27.23], [4.96, 1.57, 27.81], [0.33, 1.65, 40.64], [0.12, 4.25, 40.75], [2.82, 2.92, 40.72], [2.82, 0.38, 40.72], [1.73, 4.25, 38.47], [1.77, 1.65, 38.4], [4.29, 0.35, 38.43], [4.3, 2.95, 38.43], [3.19, 1.65, 36.15], [3.2, 4.25, 36.15], [0.63, 2.95, 36.15], [0.63, 0.35, 36.15], [4.65, 4.25, 33.87], [4.65, 1.65, 33.87], [2.08, 0.35, 33.87], [2.09, 2.95, 33.87], [0.96, 1.66, 31.61], [1.03, 4.25, 31.64], [3.57, 2.96, 31.57], [3.53, 0.35, 31.6], [2.44, 4.23, 29.25], [2.51, 1.63, 29.43], [5.04, 0.32, 29.39], [5.11, 2.93, 29.28]], "relaxed_positions_A": [[2.81, 3.72, 7.25], [5.11, 1.07, 7.59], [1.57, 5.01, 8.14], [3.94, 2.48, 8.42], [0.36, 3.68, 8.9], [2.36, 1.36, 9.31], [2.75, 4.0, 9.82], [4.69, 1.72, 10.35], [1.27, 2.86, 10.73], [3.51, 0.26, 11.11], [0.07, 4.31, 11.47], [1.92, 1.36, 12.07], [2.39, 3.86, 12.38], [4.22, 0.89, 13.06], [0.84, 5.0, 13.34], [3.05, 2.41, 13.77], [4.78, 3.48, 14.04], [1.48, 1.3, 14.75], [1.98, 3.94, 14.96], [3.81, 1.76, 15.67], [0.41, 2.83, 15.94], [2.62, 0.24, 16.37], [4.36, 4.34, 16.65], [1.04, 1.37, 17.36], [1.56, 3.86, 17.58], [3.35, 0.88, 18.29], [5.09, 4.99, 18.56], [2.19, 2.4, 18.99], [3.91, 3.47, 19.27], [0.62, 1.28, 19.97], [1.12, 3.93, 20.19], [2.94, 1.75, 20.89], [4.67, 2.82, 21.17], [1.76, 0.23, 21.6], [3.5, 4.33, 21.87], [0.2, 1.37, 22.57], [0.69, 3.87, 22.85], [2.53, 0.91, 23.47], [4.21, 4.97, 23.82], [1.33, 2.38, 24.21], [3.02, 3.52, 24.56], [4.93, 1.22, 25.16], [0.26, 3.82, 25.56], [2.25, 1.6, 26.01], [3.83, 2.7, 26.49], [1.11, 0.15, 26.73], [2.72, 4.22, 27.19], [5.02, 1.53, 27.8], [0.36, 1.64, 40.64], [0.15, 4.24, 40.76], [2.85, 2.91, 40.72], [2.85, 0.37, 40.72], [1.76, 4.24, 38.47], [1.81, 1.64, 38.4], [4.32, 0.34, 38.44], [4.33, 2.94, 38.43], [3.22, 1.64, 36.15], [3.23, 4.24, 36.15], [0.67, 2.94, 36.15], [0.66, 0.35, 36.15], [4.69, 4.24, 33.87], [4.68, 1.64, 33.87], [2.12, 0.35, 33.87], [2.12, 2.94, 33.87], [1.0, 1.65, 31.58], [1.07, 4.24, 31.61], [3.59, 2.94, 31.57], [3.58, 0.34, 31.59], [2.51, 4.2, 29.18], [2.54, 1.59, 29.4], [5.13, 0.3, 29.36], [5.08, 2.9, 29.29]], "largest_force_eV_per_A": 0.033}, "run_times": ["structure search with the learned potential PET-MAD and D3 (72 atoms): 162 s on 16 vCPUs (AMD EPYC).", "r²SCAN+rVV10 potentials and edges of a bulk crystal in our DFT code (12 atoms): 6 s on 16 vCPUs (AMD EPYC).", "HSE06 band edges of a bulk crystal in our DFT code (12 atoms): 9 s on 16 vCPUs (AMD EPYC).", "r²SCAN+rVV10 relaxation of a slab in our DFT code, 5 runs (24 to 72 atoms): 37 to 406 s each on 16 vCPUs (AMD EPYC, Intel Xeon).", "r²SCAN+rVV10 single point of a slab in our DFT code, 5 runs (24 to 72 atoms): 19 to 156 s each on 16 vCPUs (AMD EPYC, Intel Xeon)."]}